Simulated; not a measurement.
{"formula": "Pm6CrSi2S14", "space_group": "P1", "property": "effective masses", "method": {"name": "r²SCAN without spin–orbit coupling or phonons, as the bare bands' conductivity masses, averaged over each edge's carriers at 300 K", "program": "Our DFT code and BoltzTraP2 26.3.1", "known_error": "We have no test on magnets or on bands as narrow as its holes', whose masses depend strongly on the functional, and whose real carriers often hop as small polarons."}, "notes": ["A carrier's mass is the harmonic mean over directions.", "The distance to the next band is the least at one k-point, among the states within 0.1 eV of the edge.", "Real 4f levels, which are left out, can lie within the gap, and then take the place of a band edge.", "The moments are held in their order, which a real crystal may have lost at 300 K. Another order, even of nearly the same energy, can halve or double a heavy mass.", "The remaining notes are on the crystal's structure and ground state.", "Pm is calculated as trivalent, with its 4f electrons held in the core, so their moment and levels are left out. Its PAW file is pslibrary's, regenerated with an added f projector that was set by agreement with VASP.", "r²SCAN can choose the wrong magnetic order, or give one to a crystal that really has none."], "caution": "Some of these results are doubtful; see the notes after them.", "values": {"electron_mass_mₑ": 1.1, "electron_masses_by_direction_mₑ": {"at 2° from the normal to the bc plane": 0.65, "at 3° from the normal to the ab plane": 1.4, "along b": 2.5}, "electron_density_of_states_mass_mₑ": 2.1, "effective_density_of_conduction_states_at_300_K_per_cm3": 7.5e+19, "distance_to_the_next_conduction_band_of_its_spin_eV": 0.11, "hole_mass_mₑ": 11, "hole_masses_by_direction_mₑ": {"at 13° from [1−1−1]": 5.3, "at 20° from [111]": 17, "at 8° from [01−1]": 28}, "hole_density_of_states_mass_mₑ": 7.7, "effective_density_of_valence_states_at_300_K_per_cm3": 5.4e+20, "distance_to_the_next_valence_band_of_its_spin_eV": 1.21}, "structure": {"cell": {"a": 5.702, "b": 10.033, "c": 10.146, "alpha": 119.33, "beta": 90.39, "gamma": 90.04}, "sites": [["Pm", "1a", 0, 0, 0], ["Pm", "1a", 0.0006, 0.4114, 0.5132], ["Pm", "1a", 0.0037, 0.8878, 0.4069], ["Pm", "1a", 0.495, 0.1224, 0.7642], ["Pm", "1a", 0.4969, 0.6447, 0.8702], ["Pm", "1a", 0.4993, 0.5303, 0.2756], ["Cr", "1a", 0.7325, 0.7662, 0.6364], ["Si", "1a", 0.0821, 0.4348, 0.9702], ["Si", "1a", 0.5897, 0.0979, 0.3059], ["S", "1a", 0.2224, 0.1005, 0.3085], ["S", "1a", 0.2245, 0.3573, 0.7501], ["S", "1a", 0.227, 0.2868, 0.0443], ["S", "1a", 0.2274, 0.657, 0.1121], ["S", "1a", 0.4824, 0.9357, 0.8971], ["S", "1a", 0.5001, 0.8464, 0.4801], ["S", "1a", 0.5014, 0.5268, 0.5554], ["S", "1a", 0.7152, 0.4319, 0.9682], ["S", "1a", 0.7322, 0.2442, 0.2292], ["S", "1a", 0.732, 0.8759, 0.1645], ["S", "1a", 0.7334, 0.1759, 0.5262], ["S", "1a", 0.9643, 0.0047, 0.724], ["S", "1a", 0.965, 0.6829, 0.7925], ["S", "1a", 0.9827, 0.5977, 0.3792]], "relaxed_in": "r²SCAN", "starting_structure": "a guess, made by putting other elements into another crystal's structure, and relaxing or resizing it with learned potentials"}, "ground_state": {"method": "r²SCAN", "program": "our DFT code", "energy_above_hull_meV_per_atom": 0, "magnetic_order_without_4f_moments": "antiferromagnetic"}, "notes_on_the_results": {"notes": ["The gap of these bands, 0.52 eV, is well under HSE06's, 1.55, but HSE06 can overstate the gaps of such compounds, so either may be the nearer.", "The real crystal may be a metal, without these band edges.", "The magnetic cell is twice as large as the crystal's primitive cell. That folds the bands, so the next band can be the same one, brought from another wavevector.", "The remaining notes are on the crystal's structure and ground state.", "The crystal's relaxation began in space group P3 with 23 atoms in the primitive cell, and didn't keep that symmetry.", "Without a U, the gap in r²SCAN of a compound with moments on an open d shell can be several times too narrow."]}, "run_times": {"this_property": ["Our DFT code, r²SCAN single point with band energies, 6 runs (46 atoms, 48 k-points, spin-polarised): from 2.9 min (bands at 2 k-points) to 17 min (bands at 320 k-points) on 16 vCPUs, summing to 61 min.", "BoltzTraP2, band interpolation and Boltzmann transport (46 atoms, 8 bands, 510 irreducible k-points): 4 s on 4 vCPUs (Intel Xeon).", "Together these used 16 vCPU-hours."]}}